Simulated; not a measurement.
{"series": "Adsorption of the hydrogen halides on TiN(111), with a full layer of NH in the places of the next N, beyond DFT", "what_changes": "the halogen", "about": "These values are gathered from the members' own records, and the series may have further members that aren't given here. A pair of members is compared in the methods that have both. The methods disagree on it if two put it in opposite orders, each by more than any stated margin, and it's otherwise too close to tell if one is within that margin. Signs are counted likewise. A percentage is null where the mean size is within the margin. Agreement between methods doesn't show that they're right.", "quantities": [{"quantity": "adsorption energy, in eV", "methods_and_checks": ["Plane-wave PAW DFT, with one adsorbate in a periodic slab's cell. A learned potential proposed the poses, r²SCAN+rVV10 relaxed the best, and the other functionals took its lowest structure, which they relaxed again on metals and left as it was elsewhere, so another form may be lower in them. Each value is for the lowest structure found in which the adsorbate stays whole, counted from the clean slab and the free adsorbate, and is negative for binding. A member that reacted in every start, or in effect in its lowest structure, is missing. Reactions weren't searched for and no barrier was calculated, so a member with no remark on a lower product may be only metastable too. Members can also differ in their cell, as each one's coverage shows, and unlike surfaces in their slab's thickness and in how fully they're ended. The methods beyond DFT are single points on r²SCAN+rVV10's structures. The RPA takes the whole slab and PBEsol's orbitals, and rSE adds renormalised single excitations. A CCSD(T)-corrected value is RPA+rSE's on the slab, or failing that r²SCAN+rVV10's, plus CCSD(T)'s difference from it on a capped cluster."], "members": [{"member": "HF", "note": "1.1 per nm²; hydrogen-bonded; in r²SCAN+rVV10 its class is unchecked against measurements; in RPA its class is unchecked against measurements", "RPA": -0.33, "r²SCAN+rVV10": -0.5, "rev-vdW-DF2": -0.42, "vdW-DF2": -0.33}, {"member": "HCl", "note": "1.1 per nm²; no bond to the surface; the search also met a lower product of a reaction, at -0.75 eV in r²SCAN+rVV10; in r²SCAN+rVV10 its class is unchecked against measurements; its own record has a doubt; in RPA its class is unchecked against measurements. ", "RPA": -0.11, "r²SCAN+rVV10": -0.15, "rev-vdW-DF2": -0.14, "vdW-DF2": -0.16}, {"member": "HBr", "note": "1.1 per nm²; no bond to the surface; the search also met a lower product of a reaction, at -1.00 eV in r²SCAN+rVV10; in r²SCAN+rVV10 its class is unchecked against measurements; its own record has a doubt; in RPA its class is unchecked against measurements. ", "RPA": -0.14, "r²SCAN+rVV10": -0.2, "rev-vdW-DF2": -0.18, "vdW-DF2": -0.2}], "agreement": {"margin": 0.05, "all methods": {"on_each_member's_sign": {"agree": 3, "disagree": 0}, "on_each_pair's_order": {"agree": 2, "disagree": 0, "too_close_to_tell": 1}}, "r²SCAN+rVV10 against RPA": {"on_each_member's_sign": {"agree": 3, "disagree": 0}, "on_each_pair's_order": {"agree": 2, "disagree": 0, "too_close_to_tell": 1}, "mean_difference": -0.09, "mean_absolute_difference_as_percent_of_the_mean_size": 46.6, "mean_absolute_difference_in_changes_between_members_as_percent_of_their_mean_size": 59.1}, "rev-vdW-DF2 against RPA": {"on_each_member's_sign": {"agree": 3, "disagree": 0}, "on_each_pair's_order": {"agree": 2, "disagree": 0, "too_close_to_tell": 1}, "mean_difference": -0.0533, "mean_absolute_difference_as_percent_of_the_mean_size": 27.6, "mean_absolute_difference_in_changes_between_members_as_percent_of_their_mean_size": 27.3}, "vdW-DF2 against RPA": {"on_each_member's_sign": {"agree": 3, "disagree": 0}, "on_each_pair's_order": {"agree": 2, "disagree": 0, "too_close_to_tell": 1}, "mean_difference": -0.0367, "mean_absolute_difference_as_percent_of_the_mean_size": 19.0, "mean_absolute_difference_in_changes_between_members_as_percent_of_their_mean_size": 27.3}}}]}